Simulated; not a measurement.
{"title": "A molecule breaks one of a surface atom's bonds (the etchant: H₂O; the proton's relay: none; the surface: Ge(111), with one Cl on each top Ge atom; the site: 1; the bond: to *Ge (a back bond); the atom's end groups: Cl₂; the atom's bonds to the solid: 2; the earlier steps: 1 × Cl₂)", "sort": "a molecule breaks one of a surface atom's bonds", "series": [{"series": "A molecule breaks one of a surface atom's bonds (the proton's relay: none; the surface: Ge(111), with one Cl on each top Ge atom; the site: 1; the bond: to *Ge (a back bond); the atom's end groups: Cl₂; the atom's bonds to the solid: 2; the earlier steps: 1 × Cl₂)", "what_changes": "the etchant", "here": "H₂O"}, {"series": "A molecule breaks one of a surface atom's bonds (the etchant: H₂O; the proton's relay: none; the atom's end groups: Cl₂; the atom's bonds to the solid: 2; the earlier steps: 1 × Cl₂; the kind of bond: one to the solid)", "what_changes": "the surface and its site", "here": "Ge(111), with one Cl on each top Ge atom; site 1; (*Ge)₂GeCl₂; bond to *Ge (a back bond)"}, {"series": "A molecule breaks one of a surface atom's bonds (the etchant: H₂O; the proton's relay: none; the surface: Ge(111), with one Cl on each top Ge atom; the site: 1; the atom's end groups at first: Cl; the kind of bond: one to the solid; the earlier steps' gas: Cl₂)", "what_changes": "the number of earlier steps on that atom", "here": "1, (*Ge)₂GeCl₂, bond to *Ge (a back bond)"}, {"series": "A molecule breaks one of a surface atom's bonds (the etchant: H₂O; the proton's relay: none; the surface: Ge(111), with one X on each top Ge atom; the site: 1; the bond: to *Ge (a back bond); the atom's end groups: X₂; the atom's bonds to the solid: 2; the earlier steps: 1 × X₂)", "what_changes": "the halogen X", "here": "Cl"}], "method": "The structures were to be converged with r²SCAN+rVV10 on a slab, in VASP 6.6.1, after any search for them with a learned potential.", "no_result": "The step wasn't searched, since the product of the earlier step (*Ge)₃GeCl + Cl₂(g) → (*Ge)₂GeCl₂ + *GeCl rearranged as it relaxed. ", "run_times": ["search for the lowest product with the learned potential PET-MAD and D3(BJ), 2 runs (74 atoms): 146 to 194 s each on 16 vCPUs (Intel Xeon).", "r²SCAN+rVV10 relaxation in VASP, with the learned potential PET-MAD choosing the steps, 3 runs (72 to 74 atoms): 608 to 1,222 s each on 16 vCPUs (AMD EPYC, Intel Xeon).", "r²SCAN+rVV10 single point in VASP, after a rough start in RPBE, 3 runs (72 to 74 atoms): 305 to 633 s each on 32 vCPUs (AMD EPYC).", "r²SCAN+rVV10 relaxation of a molecule in VASP, with the learned potential PET-MAD choosing the steps (2 atoms): 92 s on 8 vCPUs (AMD EPYC).", "r²SCAN+rVV10 single point of a molecule in VASP, after a rough start in RPBE (2 atoms): 130 s on 8 vCPUs (AMD EPYC)."]}